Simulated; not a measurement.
{"material": "Pm-3m LiTl(100) on Pmn2₁ Cu₂CdSiSe₄(110)", "family": "metals on semiconductors and insulators", "design": {"substrate": "Cu2CdSiSe4", "film": "LiTl", "fit": 1}, "method": "One abrupt interface between two stoichiometric slabs in vacuum, at 0 K, with the film strained to the substrate. Indices are on the axes of each space group's standard setting. Each crystal was relaxed beforehand in r²SCAN+rVV10 in VASP. The learned potential PET-MAD ranked its faces and endings, and with D3 chose the arrangement, and but for magnetic metals and some other magnets set the film's thinning and inner displacements and each slab's far face, which DFT holds as they are. r²SCAN+rVV10 in our DFT code (PAW, 480 eV, dipole correction) relaxed up to 6 Å on each side of the interface, and the same atoms of each slab alone, for up to three pairs of endings. The values are those of the pair with the highest work of separation less the cost of its two cuts, which is the potential's less what the bare slabs gain in DFT. Band edges are those of the unstrained bulk crystals in HSE06, plus any spin–orbit shift from r²SCAN in VASP, lined up by the atoms' potentials in each slab's middle, and followed to the interface along any field there.", "check_against_measurements": {"summary": "The barriers were compared with published measurements on 249 pairs, whatever face was measured and with a pair's two barriers related by its measured gap, and were 0.45 eV off for electrons and 0.53 for holes (root mean square), with the largest misses on wide gaps. Their differences between two substrates under one metal beat predicting none, though for electrons only narrowly without the gaps of over 5 eV, but those between two metals on one substrate didn't: they were 0.44 eV off against 0.38, though 70% of those measured at 0.2 eV or more had the right sign. The works were compared with those of 62 pairs, mostly from liquid drops on ceramics or glass and then raised by 28% (the median by which the solid metals' calculated surface energies exceed their liquids' measured surface tensions), and were 0.76 J/m² too high on average, most of all on nitrides, SiC and diamond, and their differences were worse than predicting none (1.04 against 0.54 J/m²). The dipole is unchecked. Where two metals' barriers were calculated to differ by 0.65 eV or more, the measured difference was typically a third of that, so a ranking of metals is the calculation's, and may not hold in real contacts. The 25 electron barriers that were calculated at 0.6 eV or less, with 1.5 eV or more for holes, were 0.5 eV too low on average. About a fifth of the library was added after this comparison: most of its magnets, ordered alloys and semimetals, every crystal of over 24 atoms, and those with Pr, Nd or a noble gas. Eleven electron barriers with those metals, seven of them Cr's, were then 0.77 eV off, or 0.43 without Cr on BN, which was 2.2 eV too low. Three more were stopped unfinished.", "properties": {"electron barrier": {"bar": "missed, with an error in a change of substrate of 0.63 eV, against a bar of 0.40 and 1.31 for predicting no change", "least_change_taken_as_resolved": "0.65 eV"}, "hole barrier": {"bar": "missed, with an error in a change of substrate of 0.80 eV, against a bar of 0.40 and 1.71 for predicting no change", "least_change_taken_as_resolved": "0.8 eV"}}, "failed": {"a barrier's change between two metals on one substrate": "an error of 0.44 eV, against a bar of 0.40 and 0.38 for predicting no change", "work of separation": "an error in a change of 1.04 J/m², against a bar of 0.45 and 0.54 for predicting no change"}}, "known_limit": "Against measurements of liquid metals on crystals with a gap, this method's works of separation did worse than predicting no change. They are those of ideal, clean faces, and can be many times the measured ones, above all on diamond, SiC and nitrides.", "warnings": ["Nothing tests how far the two crystals would react in time, or whether this interface could be grown. Other faces, endings or oxygen contents can give very different values."], "caution": "Some of these results are doubtful; see the notes after them.", "substrate": {"formula": "Cu2CdSiSe4", "space_group": "Pmn2_1", "lattice_lengths_A": [7.989, 6.775, 6.556], "face": "(110)", "cells_in_the_ending": 1, "outer_planes_before_relaxing": "CdSe, CuSe at 0.4 Å, CuSe at 1.3 Å, SiSe at 1.8 Å", "on_the_relaxed_bare_face": "each element's outermost atom lies at a depth of 0.0 Å for Se, 0.8 Å for Cd, 1.0 Å for Cu and 1.7 Å for Si", "hse06_gap_eV": 1.57, "r2scan_rvv10_gap_without_spin_orbit_coupling_eV": 0.8, "spin_orbit_coupling_included": true, "bare_ionisation_energy_eV": 5.45, "bare_electron_affinity_eV": 3.88}, "film": {"formula": "LiTl", "space_group": "Pm-3m", "lattice_lengths_A": [3.43, 3.43, 3.43], "face": "(100)", "cells_in_the_ending": 1, "outer_planes_before_relaxing": "Li, Tl at 1.7 Å", "on_the_relaxed_bare_face": "each element's outermost atom lies at a depth of 0.0 Å for Li and 1.6 Å for Tl", "note": "The lattice lengths are the unstrained crystal's, and the bare levels the strained film's.", "bare_work_function_eV": 2.9}, "fit": "6 cells of LiTl(100) on 1 of Cu₂CdSiSe₄(110), with [010] along [001], in 68.7 Å² and 128 atoms; the film is strained by +1.8% and −4.4% in the plane and +1.6% along its normal", "values": {"electron_barrier_eV": 0.02, "hole_barrier_eV": 1.55, "work_of_separation_J_per_m2": 0.91, "shortest_distance_across_A": 2.59, "interface_dipole_eV": -1.01}, "standard_errors": {"electron_barrier_eV": 0.2, "hole_barrier_eV": 0.2, "interface_dipole_eV": 0.2}, "definitions": {"electron_barrier_eV": "The substrate's conduction edge less the Fermi level.", "hole_barrier_eV": "The Fermi level less the substrate's valence edge.", "work_of_separation_J_per_m2": "The energy to part the interface into two relaxed slabs, with the film still strained.", "shortest_distance_across_A": "The shortest distance between an atom of the substrate and one of the film.", "interface_dipole_eV": "How far joining raises the film's levels against the substrate's, from where a common vacuum level puts them.", "standard_errors": "Rough allowances for tied endings, a field in a slab, charge in r²SCAN's bands or a semimetal's gap on the k-mesh. They aren't statistical, and leave out the method's own error."}, "search": ["the learned potential PET-MAD, with D3's dispersion, relaxed 32 placings of 2 pairs of endings, and has a work of separation of 1.06 J/m² for this one", "Cu₂CdSiSe₄ ends, before relaxing and in one cell of its face, in CdSe, CuSe at 0.4 Å, CuSe at 1.3 Å, SiSe at 1.8 Å", "LiTl ends, before relaxing and in one cell of its face, in Li, Tl at 1.7 Å"], "other_endings": ["in the same DFT with LiTl ending in Tl, Li at 1.7 Å, which ranks 0.42 J/m² behind: electron barrier 0.46 eV, hole barrier 1.11 eV, dipole −0.42 eV and work of separation 0.50 J/m², with a bare work function of 3.92 eV for LiTl and Tl–Cd nearest across (its joined cell's furthest atom, of Tl, moved 1.15 Å)"], "bonding": "shortest distance across 2.59 Å (Li–Cu, the film's atom first); contacts within 1.17 times their covalent radii and 0.7 Å of both atoms' shortest: Li–Cu 11.6 per nm² at 2.59–2.85 Å, Li–Se 11.6 per nm² at 2.62–2.90 Å, Li–Cd 5.8 per nm² at 2.70–2.91 Å, Tl–Cu 2.9 per nm² at 2.71–2.85 Å, Tl–Cd 1.5 per nm² at 3.04 Å", "structure": {"cell_A": [[6.556, 0.0, 0.0], [0.0, 10.475, 0.0], [0.0, 0.0, 51.2]], "symbols": "Cd Se Cu Se Cu Se Si Se Se Si Se Cu Se Cu Se Cd Cd Se Cu Se Cu Se Si Se Se Si Se Cu Se Cu Se Cd Cd Se Cu Se Cu Se Si Se Se Si Se Cu Se Cu Se Cd Cd Se Cu Se Cu Se Si Se Se Si Se Cu Se Cu Se Cd Cd Se Cu Se Cu Se Si Se Se Si Se Cu Se Cu Se Cd Tl Li Tl Li Tl Li Tl Li Tl Li Tl Li Tl Li Tl Li Tl Li Tl Li Tl Li Tl Li Tl Li Tl Li Tl Li Tl Li Tl Li Tl Li Tl Li Tl Li Tl Li Tl Li Tl Li Tl Li", "substrate_atoms": 80, "positions_from_the_learned_potential_A": [[0.27, 10.16, 7.36], [2.7, 9.76, 6.56], [3.42, 1.25, 7.61], [5.62, 1.95, 7.08], [0.37, 6.19, 8.48], [2.52, 6.28, 7.68], [3.23, 8.33, 8.26], [5.54, 8.14, 8.36], [2.19, 2.75, 8.93], [6.46, 2.56, 9.1], [5.54, 4.61, 9.48], [3.09, 4.92, 9.52], [2.4, 9.07, 10.3], [6.55, 9.3, 10.22], [5.9, 1.08, 10.77], [3.24, 1.1, 10.74], [6.53, 5.53, 11.76], [2.63, 5.51, 11.78], [3.28, 7.8, 12.16], [5.67, 8.02, 12.18], [0.0, 1.91, 12.93], [2.39, 1.97, 13.14], [3.23, 4.08, 13.47], [5.52, 3.95, 13.62], [2.24, 8.82, 14.06], [6.5, 8.69, 14.21], [5.67, 0.32, 14.53], [3.28, 0.38, 14.75], [2.39, 4.74, 15.5], [0.0, 4.97, 15.52], [5.9, 7.25, 15.9], [3.25, 7.24, 15.92], [6.53, 1.15, 16.93], [2.63, 1.13, 16.94], [3.28, 3.42, 17.33], [5.67, 3.64, 17.35], [0.0, 8.0, 18.09], [2.39, 8.06, 18.31], [3.23, 10.18, 18.63], [5.52, 10.05, 18.79], [2.24, 4.43, 19.23], [6.5, 4.3, 19.38], [5.67, 6.42, 19.7], [3.28, 6.48, 19.92], [2.39, 0.36, 20.67], [0.0, 0.59, 20.69], [5.9, 2.87, 21.07], [3.25, 2.86, 21.09], [6.53, 7.24, 22.09], [2.63, 7.23, 22.11], [3.28, 9.51, 22.49], [5.67, 9.73, 22.51], [0.0, 3.62, 23.26], [2.39, 3.68, 23.48], [3.23, 5.79, 23.8], [5.52, 5.66, 23.95], [2.24, 0.05, 24.39], [6.5, 10.4, 24.55], [5.67, 2.04, 24.87], [3.28, 2.09, 25.09], [2.39, 6.46, 25.83], [0.0, 6.68, 25.85], [5.91, 8.98, 26.28], [3.26, 8.93, 26.2], [6.54, 2.79, 27.24], [2.63, 2.83, 27.29], [3.28, 5.1, 27.64], [5.65, 5.3, 27.58], [0.02, 9.7, 28.47], [2.43, 9.74, 28.73], [3.21, 1.41, 28.97], [5.53, 1.28, 29.21], [2.24, 6.39, 29.39], [6.51, 6.07, 29.52], [5.69, 8.11, 30.2], [3.2, 8.37, 30.74], [2.43, 2.01, 31.03], [6.44, 2.05, 31.31], [6.03, 4.66, 31.28], [3.05, 4.86, 31.38], [2.94, 5.16, 44.64], [1.3, 6.91, 42.75], [2.94, 5.16, 41.16], [1.3, 6.91, 39.43], [2.94, 5.16, 37.69], [1.45, 7.11, 35.87], [2.96, 5.31, 34.27], [1.16, 6.94, 32.13], [2.94, 1.66, 44.64], [1.3, 3.41, 42.75], [2.94, 1.67, 41.16], [1.3, 3.42, 39.43], [2.94, 1.67, 37.69], [1.28, 3.36, 35.94], [2.9, 1.5, 34.45], [1.18, 3.52, 32.97], [2.94, 8.65, 44.64], [1.3, 10.4, 42.75], [2.94, 8.65, 41.16], [1.3, 10.4, 39.43], [2.94, 8.65, 37.69], [1.27, 10.29, 35.95], [2.88, 8.84, 33.55], [1.03, 9.96, 31.18], [6.22, 5.16, 44.64], [4.58, 6.91, 42.75], [6.22, 5.16, 41.16], [4.58, 6.91, 39.43], [6.22, 5.16, 37.69], [4.45, 7.17, 35.81], [6.19, 5.32, 34.57], [4.79, 6.95, 32.41], [6.22, 1.66, 44.64], [4.58, 3.41, 42.75], [6.22, 1.67, 41.16], [4.58, 3.42, 39.43], [6.22, 1.67, 37.69], [4.6, 3.33, 35.93], [6.29, 1.27, 33.92], [4.55, 3.17, 32.86], [6.22, 8.65, 44.64], [4.58, 10.4, 42.75], [6.22, 8.65, 41.16], [4.58, 10.4, 39.43], [6.22, 8.65, 37.69], [4.62, 10.29, 35.88], [6.29, 8.68, 34.1], [4.32, 0.29, 31.83]], "relaxed_positions_A": [[0.27, 10.16, 7.36], [2.7, 9.76, 6.56], [3.42, 1.25, 7.61], [5.62, 1.95, 7.08], [0.37, 6.19, 8.48], [2.52, 6.28, 7.68], [3.23, 8.33, 8.26], [5.54, 8.14, 8.36], [2.19, 2.75, 8.93], [6.46, 2.56, 9.1], [5.54, 4.61, 9.48], [3.09, 4.92, 9.52], [2.4, 9.07, 10.3], [6.55, 9.3, 10.22], [5.9, 1.08, 10.77], [3.24, 1.1, 10.74], [6.53, 5.53, 11.76], [2.63, 5.51, 11.78], [3.28, 7.8, 12.16], [5.67, 8.02, 12.18], [0.0, 1.91, 12.93], [2.39, 1.97, 13.14], [3.23, 4.08, 13.47], [5.52, 3.95, 13.62], [2.24, 8.82, 14.06], [6.5, 8.69, 14.21], [5.67, 0.32, 14.53], [3.28, 0.38, 14.75], [2.39, 4.74, 15.5], [0.0, 4.97, 15.52], [5.9, 7.25, 15.9], [3.25, 7.24, 15.92], [6.53, 1.15, 16.93], [2.63, 1.13, 16.94], [3.28, 3.42, 17.33], [5.67, 3.64, 17.35], [0.0, 8.0, 18.09], [2.39, 8.06, 18.31], [3.23, 10.18, 18.63], [5.52, 10.05, 18.79], [2.24, 4.43, 19.23], [6.5, 4.3, 19.38], [5.67, 6.42, 19.7], [3.28, 6.48, 19.92], [2.39, 0.36, 20.67], [0.0, 0.59, 20.69], [5.9, 2.87, 21.07], [3.25, 2.86, 21.09], [6.53, 7.24, 22.09], [2.63, 7.23, 22.11], [3.28, 9.51, 22.49], [5.67, 9.73, 22.51], [0.0, 3.62, 23.26], [2.39, 3.68, 23.48], [3.23, 5.79, 23.8], [5.52, 5.66, 23.95], [2.24, 0.05, 24.39], [6.5, 10.4, 24.55], [5.67, 2.04, 24.87], [3.28, 2.09, 25.09], [2.39, 6.46, 25.83], [0.0, 6.68, 25.85], [5.9, 8.98, 26.26], [3.25, 8.94, 26.26], [6.54, 2.83, 27.26], [2.63, 2.86, 27.27], [3.27, 5.13, 27.7], [5.65, 5.33, 27.58], [0.0, 9.72, 28.49], [2.42, 9.73, 28.69], [3.2, 1.4, 28.94], [5.52, 1.31, 29.17], [2.23, 6.48, 29.37], [6.52, 6.12, 29.52], [5.66, 8.14, 30.17], [3.2, 8.38, 30.84], [2.38, 1.93, 31.0], [6.41, 1.98, 31.33], [6.06, 4.64, 31.21], [3.07, 4.81, 31.32], [2.93, 5.15, 44.72], [1.29, 6.9, 42.82], [2.93, 5.15, 41.23], [1.29, 6.9, 39.5], [2.93, 5.15, 37.76], [1.43, 7.09, 35.92], [2.95, 5.25, 34.32], [1.25, 6.85, 32.25], [2.93, 1.66, 44.72], [1.29, 3.41, 42.82], [2.93, 1.66, 41.23], [1.29, 3.41, 39.5], [2.93, 1.66, 37.76], [1.26, 3.35, 35.98], [2.9, 1.56, 34.52], [1.18, 3.55, 32.91], [2.93, 8.64, 44.72], [1.29, 10.39, 42.82], [2.93, 8.64, 41.23], [1.29, 10.39, 39.5], [2.93, 8.64, 37.76], [1.27, 10.3, 35.99], [2.9, 8.79, 33.65], [1.03, 9.94, 31.36], [6.21, 5.15, 44.72], [4.57, 6.9, 42.82], [6.2, 5.15, 41.23], [4.57, 6.9, 39.5], [6.21, 5.15, 37.76], [4.43, 7.14, 35.88], [6.18, 5.27, 34.63], [4.79, 6.88, 32.43], [6.21, 1.66, 44.72], [4.57, 3.41, 42.82], [6.2, 1.66, 41.23], [4.57, 3.41, 39.5], [6.21, 1.66, 37.76], [4.6, 3.32, 35.99], [6.3, 1.32, 33.95], [4.56, 3.19, 32.88], [6.21, 8.64, 44.72], [4.57, 10.39, 42.82], [6.2, 8.64, 41.23], [4.57, 10.39, 39.5], [6.21, 8.64, 37.76], [4.59, 10.3, 35.93], [6.25, 8.66, 34.23], [4.26, 0.29, 31.98]], "largest_force_eV_per_A": 0.018}, "notes_on_the_results": {"warnings": ["The Fermi level has reached r²SCAN's own conduction band, whose carriers hold it back, so the barriers are less sure. The edges are read just behind the relaxed atoms.", "The joined cell has rearranged, moving an atom of Li in LiTl by 1.3 Å, and another search could end elsewhere."]}, "run_times": ["structure search with the learned potential PET-MAD and D3 (128 atoms): 268 s on 16 vCPUs (AMD EPYC).", "r²SCAN+rVV10 potentials and edges of a bulk crystal in our DFT code (16 atoms): 9 s on 16 vCPUs (AMD EPYC).", "HSE06 band edges of a bulk crystal in our DFT code (16 atoms): 16 s on 16 vCPUs (AMD EPYC).", "r²SCAN+rVV10 relaxation of a slab in our DFT code, 5 runs (48 to 128 atoms): 40 to 632 s each on 16 vCPUs (AMD EPYC, Intel Xeon).", "r²SCAN+rVV10 single point of a slab in our DFT code, 4 runs (48 to 128 atoms): 42 to 525 s each on 16 vCPUs (AMD EPYC, Intel Xeon).", "r²SCAN+rVV10 single point of a slab in our DFT code (128 atoms): 260 s on 60 vCPUs (Intel Xeon)."]}